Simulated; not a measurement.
{"formula": "Zr5Bi3P", "space_group": "P6_3/mcm", "property": "plasma frequency and Fermi velocity", "method": {"name": "r²SCAN", "program": "The DFT code and BoltzTraP2 26.3.1", "known_error": "In our tests on 28 metals, its plasma frequencies missed the measured ones by 13% in the median and were mostly too high, most of all in the magnets Fe and FeSn, at 1.7 and 2.6 times the measured."}, "notes": ["BoltzTraP2 interpolated the bands from 2002 irreducible k-points. The sums over the Fermi surface are at 300 K, without spin–orbit coupling. The plasma frequency is Drude's, unscreened. All electrons are taken to have one mean free path λ, which isn't calculated. Correlations that make electrons heavier are left out."], "structure": {"cell": {"a": 8.648, "c": 6.189}, "sites": [["Zr", "4d", "1/3", "2/3", 0], ["Zr", "6g", 0.2424, 0, 0.25], ["Bi", "6g", 0.5992, 0, 0.25], ["P", "2b", 0, 0, 0]], "relaxed_in": "r²SCAN", "starting_structure": "a guess, made by putting other elements into another crystal's structure, and relaxing or resizing it with learned potentials"}, "values": {"plasma_frequency_eV": 2.58, "rms_fermi_velocity_1e5_m_per_s": 2.68, "resistivity_times_mean_free_path_1e-16_ohm_m2": 22.2, "lowest_plasma_frequency_eV": 2.15, "highest_plasma_frequency_eV": 3.27, "resistivity_times_mean_free_path_along_best_axis_1e-16_ohm_m2": 14.2, "resistivity_times_mean_free_path_along_worst_axis_1e-16_ohm_m2": 30.9}, "ground_state": {"method": "r²SCAN", "program": "dft", "energy_above_hull_meV_per_atom": 27, "magnetic_order": "none"}, "notes_on_the_results": {"notes": ["The plasma frequency is 2.15 eV in the ab plane and 3.27 along c, with a root mean square of 2.58. On their own k-mesh, these sums have 0.79 states per eV and atom at the Fermi level.", "The resistivity times λ is 30.9 × 10⁻¹⁶ Ω m² in the ab plane and 14.2 along c, with a harmonic mean of 22.2."]}, "run_times": {"this_property": ["r²SCAN single point with band energies, 12 runs (18 atoms, 175 k-points): from 11 s (bands at 35 k-points) to 94 s (bands at 1,001 k-points) on 16 vCPUs, summing to 8.5 min.", "BoltzTraP2, band interpolation and Boltzmann transport, 6 runs (18 atoms, 8 bands): from 3 s (35 irreducible k-points) to 57 s (2,002 irreducible k-points) on 4 vCPUs (AMD EPYC), summing to 83 s.", "Together these used 2.4 vCPU-hours."]}}